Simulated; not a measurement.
{"reaction": "OsO4 + H2O → OsO3(OH)2", "what": "Addition in the gas: the H–OH bond of H2O adds across Os=O, with OH going to Os.", "about": "One reaction of two uncharged molecules in the gas. The first is a precursor for atomic layer or chemical vapour deposition, a fragment of one or the product of its earlier exchanges, and the other a co-reactant, etchant, by-product or radical that it may meet. Such reactions run where doses overlap, and are only analogues of those on a surface. The reaction was listed by rule, so the same pair may react faster in another way, and its molecules may never have been made. Each is taken as a monomer, though some, such as BH3 and many of Al's, dimerise. Formulas show which atoms are joined, and no multiple bonds.", "method": {"program": "PySCF 2.15.1, in Gaussian basis sets with density fitting. Elements beyond Kr have scalar-relativistic core potentials, and lighter ones no relativity.", "search": "The learned potential OrbMol-v2 searched each molecule's shapes, conformers and spins. It sought the path from random guesses with the bonds half made, and by drawing the free molecules together, and followed each saddle down on both sides. Isomers of one complex are taken to interconvert freely.", "structures": "The lowest few forms of each molecule and the lowest path's saddles were relaxed in ωB97X-D3(BJ), in def2-TZVP with def2-SVP on C and H. So were that path's intermediates, and the reactants' complex and the deepest one where the potential binds them by over 34 kJ/mol, in one whole spin. That functional also gave the harmonic vibrations (by finite differences), the dipoles, the Mayer bond orders and the Hirshfeld charges, whose free atoms are spherical, spin-restricted Hartree–Fock ones.", "energies": "Single points on those structures in def2-TZVPD, with no counterpoise correction. ωB97M-V is the main method, and each molecule has the spin that is lowest in it. Open shells are unrestricted, and so is a singlet saddle, pair's complex or molecule with a partly filled d shell, where ωB97X-D3(BJ) finds that lower. Those states were tested for stability only in that functional, from which the others start. The d⁰ molecules of Cr, Ru and Os were tested too, unless a doubt says otherwise, but are taken as open shells only where all four functionals prefer that by 8 kJ/mol or more, since exact exchange favours it. Other singlet molecules are restricted and untested. r²SCAN has no exact exchange, and usually puts barriers too low. Spin–orbit coupling is left out, but for the levels of free O, OH and halogen atoms, which are from separate first-order PBE0 runs in our DFT code.", "CCSD(T)": "On restricted Hartree–Fock orbitals with a frozen core, in def2-TZVPP, plus MP2's change on going to def2-QZVPP. It isn't extrapolated to a complete basis. Transition metals' outer s and p shells, and the d shells of Ga to Br and In to I, are correlated in these valence bases with no counterpoise correction, which overbinds their saddles and complexes (by up to 26 kJ/mol, or 39%, in a few tests in MP2).", "thermal_terms": "Ideal gases at 1 bar, of rigid rotors with unscaled harmonic vibrations, each in one conformer. The entropy of modes under about 100 cm⁻¹ is damped by Grimme's formula. All the methods share these terms.", "rates": "Transition-state theory from the free reactants over each saddle, with Eckart's tunnelling. That is in series with their meeting, as hard spheres 5 Å across, and with the products' parting, by detailed balance with such a meeting (or for a single product, with its falling apart at kT/h). They're forward rates, in the limit of high pressure, with any complex in a steady state. An error of 10 kJ/mol changes one eightfold at 300 °C. The shared entropies' error can be tenfold too, and isn't in the spread."}, "known_errors": ["Against measurements on small molecules, ωB97M-V missed three of our five marks. Its reaction enthalpies are off by 7 kJ/mol on average (8%) in 27 cases with no transition metal, which passed, and by 20 (24%) in 14 with one, which missed. Its 16 rates of abstraction are off threefold on average, which passed. Its 12 other rates are off twentyfold, and their changes between like cases by 106%, which missed. The worst are its only two of transition metals: Ti(NMe2)4 with NH3 is ten million times too slow, for no known reason, and Fe(CO)4 with H2, which changes spin, 20,000 times too fast. Its 20 activation energies are off by 7 kJ/mol (42%), which missed. In that order CCSD(T), which lacks that Ti case, is off by 6%, 16%, elevenfold, eightfold and 21%. Four more cases have no calculated rate. Nearly all the rates are of silanes and germanes, and none is of Mo, W, Ru, Rh or Ir, nor of an exchange between centres, a silylation, an addition to an oxo or a transfer of O.", "In 47 random cases with a rate, most of them small, a separate search from other random starts gave one over ten times higher in 1 (2%), by 300,000 times, and over ten times lower in 2.", "DFT refines only the potential's lowest saddle for a stage, unless that fails. "], "molecules": {"OsO4": {"spin": "singlet", "charges_e": ["Os +0.97"], "dipole_D": 0.0, "symmetry_number": 12}, "H2O": {"spin": "singlet", "reacting_bonds": ["H–O 0.96 Å, order 1.00"], "dipole_D": 2.05, "symmetry_number": 2}, "OsO3(OH)2": {"spin": "singlet", "reacting_bonds": ["Os–O 1.90 Å, order 0.99", "H–O 0.97 Å, order 0.96"], "charges_e": ["Os +0.93"], "dipole_D": 2.06, "symmetry_number": 1}}, "the_parted_bond_in_the_product": "H–O 3.24 Å, order 0.00", "reaction_enthalpy_at_298_K_kJ_mol": {"ωB97M-V": 76.4, "PW6B95-D3(BJ)": 74.0, "PBE0-D3(BJ)": 72.0, "r²SCAN-D4": 59.8, "CCSD(T)": 81.2, "range": "21.4 kJ/mol, 29% of their mean size", "signs": "agree"}, "of_which_zero_point_kJ_mol": 12.0, "reaction_entropy_at_298_K_J_mol_K": -134.3, "ωB97M-V_reaction_free_energy_at_1_bar_kJ_mol": {"100 °C": 126.9, "200 °C": 140.7, "300 °C": 154.3, "400 °C": 167.8}, "paths": [{"whole_spin": "singlet", "tries": 192, "path": "The lowest found. A lower one may exist.", "stages": [{"saddle_between": "the reactants' complex and the product, by descents in DFT", "imaginary_mode_cm-1": "1150i", "enthalpy_over_the_free_reactants_at_298_K_kJ_mol": {"ωB97M-V": 112.0, "PW6B95-D3(BJ)": 112.2, "PBE0-D3(BJ)": 105.4, "r²SCAN-D4": 93.4, "CCSD(T)": 111.7, "range": "18.8 kJ/mol, 18% of their mean size", "signs": "agree"}, "of_which_zero_point_kJ_mol": 0.9, "entropy_at_298_K_J_mol_K": -135.4, "parting": ["H–O 1.32 Å, order 0.37"], "forming": ["Os–O 2.16 Å, order 0.56", "H–O 1.13 Å, order 0.59"], "charge_on_the_first_reactants_atoms_e": 0.02, "structure_Å": "Os 0.00 0.00 0.00; O 0.53 1.60 -0.09; O 1.47 -0.66 -0.84; O -0.25 -0.26 1.64; O -1.44 -0.02 -0.85; O -0.04 -2.15 -0.14; H 1.09 -1.71 -0.65; H -0.07 -2.62 0.71"}]}], "rates": {"°C": [100, 200, 300, 400], "log10_rate_constant_cm3_per_molecule_and_s": {"ωB97M-V": [-28.8, -25.4, -23.2, -21.6], "PW6B95-D3(BJ)": [-28.8, -25.4, -23.2, -21.6], "PBE0-D3(BJ)": [-27.8, -24.7, -22.6, -21.1], "r²SCAN-D4": [-26.2, -23.4, -21.5, -20.1], "CCSD(T)": [-28.7, -25.4, -23.2, -21.5], "range": [2.6, 2.0, 1.7, 1.5]}, "ωB97M-V_log10_chance_per_collision": [-19.5, -16.2, -14.0, -12.4], "ωB97M-V_limited_at_300_°C_by": "a saddle", "ωB97M-V_tunnelling_factor_at_the_highest_saddle": [2.5, 1.7, 1.4, 1.3]}, "doubts": ["A single product has to lose its energy in collisions, so at a reactor's low pressure the rate can be far lower, or the product may fall apart in another way."], "run_times": ["search over shapes, conformers and spins, with the learned potential OrbMol-v2, 3 runs (3 to 8 atoms): 13 to 46 s each on 4 vCPUs (AMD EPYC, Intel Xeon).", "ωB97X-D3(BJ) relaxations and vibrations, and single points in four functionals, in PySCF, 4 runs (5 to 8 atoms): 267 to 2,418 s each on 8 vCPUs (AMD EPYC, Intel Xeon).", "ωB97X-D3(BJ) relaxations and vibrations, and single points in four functionals, in PySCF (3 atoms): 18 s on 4 vCPUs (AMD EPYC).", "search for a reaction's path, with the learned potential OrbMol-v2, 2 runs (8 atoms): 109 to 244 s each on 16 vCPUs (AMD EPYC, Intel Xeon).", "ωB97X-D3(BJ) saddle search and vibrations, and single points in four functionals, in PySCF (8 atoms): 1,211 s on 8 vCPUs (Intel Xeon).", "CCSD(T) in a triple-zeta basis, and MP2 in that and a quadruple-zeta one, in PySCF, 3 runs (5 to 8 atoms): 226 to 898 s each on 8 vCPUs (AMD EPYC, Intel Xeon).", "CCSD(T) in a triple-zeta basis, and MP2 in that and a quadruple-zeta one, in PySCF (3 atoms): 5 s on 4 vCPUs (AMD EPYC)."]}